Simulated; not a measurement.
{"series": "Pairs of Sc on a site of Hf with a defect on a site of O in polar orthorhombic HfO2, at the charge +3", "what_changes": "the partner", "about": "These values are gathered from the members' own records, and the series may have further members that aren't given here. A pair of members is compared in the methods that have both. The methods disagree on it if two put it in opposite orders, each by more than any stated margin, and it's otherwise too close to tell if one is within that margin. Signs are counted likewise. A percentage is null where the mean size is within the margin. Agreement between methods doesn't show that they're right.", "quantities": [{"quantity": "the relaxation volume with the Fermi level tied to the conduction band's edge, in Å³", "methods_and_checks": ["Plane-wave PAW DFT, from supercells' stresses, with each method on its own lattice. Against measurements, and as a share of their mean size, HSE06 missed the volumes of 12 dopants in Si, Ge, GaAs and diamond by 20% on average, the pressure shifts of 16 levels in Si, Ge, GaAs and InP by 19%, and the traceless dipoles of 6 defects in Si and diamond by 26%, with every clear sign right. Most of those levels' shifts are largely the band's own. No other host was checked, and so no oxide or nitride."], "members": [{"member": "C on a site of O", "HSE06": 12.9, "DD-r²SCAN": 13.3, "r²SCAN": 13.5}, {"member": "N on a site of O", "HSE06": 11.7, "DD-r²SCAN": 12.2, "r²SCAN": 12.4}], "agreement": {"margin": 0.7, "all methods": {"on_each_member's_sign": {"agree": 2, "disagree": 0}, "on_each_pair's_order": {"agree": 1, "disagree": 0}}, "DD-r²SCAN against HSE06": {"on_each_member's_sign": {"agree": 2, "disagree": 0}, "on_each_pair's_order": {"agree": 1, "disagree": 0}, "mean_difference": 0.45, "mean_absolute_difference_as_percent_of_the_mean_size": 3.7, "mean_absolute_difference_in_changes_between_members_as_percent_of_their_mean_size": 8.3}, "r²SCAN against HSE06": {"on_each_member's_sign": {"agree": 2, "disagree": 0}, "on_each_pair's_order": {"agree": 1, "disagree": 0}, "mean_difference": 0.65, "mean_absolute_difference_as_percent_of_the_mean_size": 5.3, "mean_absolute_difference_in_changes_between_members_as_percent_of_their_mean_size": 8.3}}}]}